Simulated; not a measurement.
{"film": "amorphous Al–Sn–Zn oxide (Al:Sn:Zn = 1:2:4)", "defect": "one H in an oxygen vacancy", "series": "Single H atoms in oxygen vacancies in amorphous Al–Sn–Zn oxide (Al:Sn:Zn = 1:2:4), from site to site", "method": "Plane-wave PAW DFT in our DFT code, at the one k-point (¼, ¼, ¼) and at the film's own fixed lattice. r²SCAN found the structures, with the middle of a smooth cutoff at 330 eV in the searches and then at 540 eV. HSE06, DD-PBE0 and HISS are single points at those structures, at 510 eV. DD-PBE0 has 1/ε∞ = 0.287 of exact exchange, by the film's calculated ε∞, and HISS is a double range-separated hybrid. An even number of electrons was relaxed without spin, and then tested for a lower magnetic state in r²SCAN, but in the hybrids only at saddles with a narrow gap. \"HSE06, relaxed\" is no single point, but has each structure converged again in HSE06. At each charge DFT relaxed starting structures about the site, and for a full shell that stayed there a learned potential proposed more. The lowest form at the site was taken, which needn't be the lowest in the cell. Where hops were searched, it then settled, step by step, into any lower minimum that it reaches with its electrons kept, either over less than 0.2 eV or, if that minimum is no hop away, by a way no higher than its lowest hop. Values are for the settled form unless they say otherwise. Only forms with the H on metal were searched, and a hydroxyl beside trapped electrons may lie lower, as one did by 1.1 eV in r²SCAN in a cell of amorphous SnO₂. Further electrons count as the defect's if a metal within 4.2 Å of the H has a good share of them, so their trap may be a new bond beside it. Some starts at −1 moved metals, an O or the H by 1 to 3 Å to make room for one, and how fast such a form arises is unknown. The learned potential followed up only the first round of those starts, and only where that gave a new or lower form. A hop moves an O or H by over 1.5 Å to another site, or changes what an H is bonded to. It keeps any trapped electrons at every minimum and saddle on its way, and in r²SCAN has a barrier back of at least 0.15 eV. Its barrier is r²SCAN's highest saddle over the start, with no zero-point energy or correction for images. Where it has several, those within 0.1 eV of that one were tested too, and some lower ones, as where its prefactor is large. Its rate adds the waiting time over any of them that lengthens the wait by a quarter or more in some method. An untested one may still be the slowest. A rate is along that one way, and counts no time in any minimum but the start. A hop's end may fall further. A single hop may be undone, so these aren't the activation energies of diffusion. Climbing-image nudged elastic bands (NEBs) ran towards the likeliest neighbouring minima. A saddle was sought at each hump, and any that converged was relaxed down both sides, until saddles, or NEBs with no hump, joined the two ends, or a few rounds had run. The lowest hops found are given, with each sort of end in turn. Rates are from harmonic transition-state theory with quantum modes and no thermal expansion, times Skodje and Truhlar's tunnelling factor for a parabolic barrier. A prefactor is one saddle's rate divided by exp(−barrier/kT), so it includes the zero-point energy, which the barrier leaves out. Every method's rate has r²SCAN's prefactor, in which any other mode within 15 cm⁻¹ of zero counts as 15. The modes are the whole cell's, at the lower cutoff. Structures and charges are r²SCAN's. A metal counts as bonded to O and to H within 2.35 and 2.2 Å for Al, 2.6 and 2.35 Å for Sn and 2.5 and 2.25 Å for Zn. A bond to O is broken or made if it passes that by 0.15 Å on both sides. Coordinates are in Å from the O, the vacant site, the H or the middle of two H.", "film's_making": "The film is modelled by 6 cubic and periodic cells of 165 atoms, with no surface and no hydrogen of their own. They're fully oxidised (Al at +3, Sn at +4, Zn at +2), so no cation dopes them, and they have no carriers. A learned potential cooled each from a melt, at 30 K/ps from 1,900 to 700 K, at no pressure. Its cations began mixed at random, and cells so small can't show whether they would separate. r²SCAN relaxed the cells to zero pressure, though a cube keeps a shear stress, mostly of 1 to 2 GPa, and aged them: it put a vacancy (neutral, and +2) or a proton at each O, or a hydride beside each metal atom, relaxed, undid that and relaxed again, and kept forms that were over 0.04 eV lower with no O–O or metal–metal bond. A wider search can still find lower ones. A sputtered or ALD film isn't made so, and its structure may differ.", "known_errors": "A random sample of defects was repeated, across some tens of amorphous oxides of In or Sn with various other cations. At the same structures, 55 r²SCAN barriers differed in VASP by 0.04 eV (root mean square; 5% of their mean). Against the RPA at the same structures, 227 barriers differed by 14% of their mean in r²SCAN, 8% in HSE06, 7% in DD-PBE0 and 18% in HISS (root mean squares). On average r²SCAN's were 7% lower, and HISS's 7% higher. The following tests are of the same methods in amorphous In–Ga–Zn oxides, and not in this film. At 34 sites r²SCAN's search was repeated with twice the effort and another seed. Of their 50 lowest barriers, 37 stayed within 0.05 eV. The rest moved by a median of 24%, and three several-fold, mostly as the defect began in another form. At the full cutoff and with opposite finite differences, 12 hops' r²SCAN prefactors moved by 0.08 of a decade (root mean square; 20%), but the harmonic approximation itself wasn't tested. Converged again in cells eight times as large, in r²SCAN at the lower cutoff, 61 barriers moved by 0.10 eV (root mean square; 12% of their mean), and most where the defect rearranges the film widely. Nine more had saddles whose filled level lay over r²SCAN's conduction edge or within 0.3 eV of it, and at least four of those ionised. Even with their electrons kept at the defect, the nine fell by 25% on average (17% in HSE06 at those structures), and two by over 75%.", "lab_check": "Nothing that this method gives for defects in this film has been checked against measurements. Against six measured amorphous oxides with Sn or Mg, HSE06's gaps were on average 31% too narrow, and HISS's and DD-PBE0's 12 and 15% off (root mean squares). What follows is of the same method in oxides of In, Ga and Zn alone. We found no measured barrier or rate that is known to be this defect's, so these values are unchecked. Models of films' anneals and transistors' drift that were built on like calculations have missed their tests against measurements.", "cell": {"atoms": "Al10 Sn20 Zn40 O95", "side_Å": 12.73, "film's_density_g/cm³": 5.56}, "site": "cell 2, site 161 (SnZn2), an O that was chosen at random, apart from its cell's others", "charges": [{"charge": "+1", "start": {"vacant_O_site_in_the_perfect_film": {"its_metals_(and_how_many_O_each_has)": "Zn at 1.95 Å (4 O), Zn at 2.00 Å (5 O), Sn at 2.06 Å (6 O)", "Bader_charge_e": -1.3, "electron's_potential_energy_over_the_mean_at_O_eV": 0.55}, "hydrogen_is": "H on metal", "hydrogen": [{"nearest_O_Å": 2.486, "its_metals": "Sn at 1.83 Å (5 O), Zn at 2.24 Å (4 O)", "Bader_charge_e": -0.43}]}, "search": "36 relaxations at neighbouring places, 35 NEBs and 43 saddles", "hops": [{"hop": "H moves among the metals", "saddles_on_the_way": 2, "H_moves_Å": [2.63], "film's_change": {"furthest_move": "O by 0.89 Å", "move_over_0.5_Å": "1 O and 1 Zn", "bonds_broken": "1 Zn–O"}, "saddle": {"its_unstable_mode_moves_most": "H", "hydrogen": [{"nearest_O_Å": 2.455, "its_metals": "Zn at 1.62 Å (3 O)", "Bader_charge_e": -0.41}], "atoms_within_3.5_Å_of_the_moving_H_xyz": "H 0.00 0.00 0.00; Zn 1.08 -0.14 -1.20; O -1.34 1.28 -1.61; Sn -2.42 0.15 -0.43; O 0.23 -2.00 1.74; O 1.72 -2.03 -0.43; Zn 2.02 -1.25 1.40; O -2.04 1.59 1.10; Sn -0.45 2.89 1.18; O 0.36 -0.86 -3.03; O 2.59 1.06 -1.65; O 1.62 2.73 0.89; O -2.26 -1.07 -2.22", "imaginary_wavenumber_cm⁻¹": 195}, "end": {"hydrogen_is": "H on metal", "hydrogen": [{"nearest_O_Å": 2.208, "its_metals": "Sn at 1.72 Å (5 O)", "Bader_charge_e": -0.33}]}, "end_over_the_start_eV": {"r²SCAN": 0.15, "HSE06": 0.13, "DD-PBE0": 0.11, "HISS": 0.08, "HSE06, relaxed": 0.12}, "barrier_eV": {"r²SCAN": 0.45, "HSE06": 0.47, "DD-PBE0": 0.45, "HISS": 0.42, "HSE06, relaxed": 0.47}, "barrier's_range_across_methods": {"eV": 0.05, "percent_of_their_mean": 11}, "zero-point_change_eV": 0.01, "rates": {"100 °C": {"prefactor_THz": 1.2, "log10_of_the_rate_per_second": {"r²SCAN": 6.1, "HSE06": 5.8, "DD-PBE0": 6.0, "HISS": 6.4, "HSE06, relaxed": 5.8}, "range_in_decades": 0.6, "H's_rate_over_D's": 1.2}, "250 °C": {"prefactor_THz": 1.4, "log10_of_the_rate_per_second": {"r²SCAN": 7.8, "HSE06": 7.6, "DD-PBE0": 7.8, "HISS": 8.1, "HSE06, relaxed": 7.7}, "range_in_decades": 0.5, "H's_rate_over_D's": 1.2}, "400 °C": {"prefactor_THz": 1.5, "log10_of_the_rate_per_second": {"r²SCAN": 8.8, "HSE06": 8.7, "DD-PBE0": 8.8, "HISS": 9.0, "HSE06, relaxed": 8.7}, "range_in_decades": 0.4, "H's_rate_over_D's": 1.2}}}, {"hop": "H moves among the metals", "saddles_on_the_way": 1, "H_moves_Å": [3.55], "film's_change": {"furthest_move": "O by 0.84 Å", "move_over_0.5_Å": "1 O and 1 Zn", "bonds_broken": "1 Zn–O"}, "saddle": {"its_unstable_mode_moves_most": "H", "hydrogen": [{"nearest_O_Å": 2.286, "its_metals": "Zn at 1.63 Å (4 O), Zn at 1.87 Å (4 O)", "Bader_charge_e": -0.42}], "atoms_within_3.5_Å_of_the_moving_H_xyz": "H 0.00 0.00 0.00; Zn 1.53 0.54 0.10; Zn -1.61 0.57 -0.77; Zn 0.21 -2.24 -0.28; O -1.77 -1.44 -0.15; O 1.89 -1.31 -0.50; O -1.56 1.66 0.77; O -1.13 -0.39 -2.43; O 0.86 1.01 2.40; O 1.24 2.62 -0.07; Sn -1.35 0.72 2.50", "imaginary_wavenumber_cm⁻¹": 167}, "end": {"hydrogen_is": "H on metal", "hydrogen": [{"nearest_O_Å": 2.453, "its_metals": "Zn at 1.69 Å (4 O), Zn at 1.78 Å (4 O)", "Bader_charge_e": -0.41}]}, "end_over_the_start_eV": {"r²SCAN": 0.73, "HSE06": 0.81, "DD-PBE0": 0.82, "HISS": 0.85, "HSE06, relaxed": 0.8}, "barrier_eV": {"r²SCAN": 1.11, "HSE06": 1.17, "DD-PBE0": 1.19, "HISS": 1.28, "HSE06, relaxed": 1.17}, "barrier's_range_across_methods": {"eV": 0.17, "percent_of_their_mean": 14}, "zero-point_change_eV": -0.01, "rates": {"100 °C": {"prefactor_THz": 8.0, "log10_of_the_rate_per_second": {"r²SCAN": -2.1, "HSE06": -2.9, "DD-PBE0": -3.2, "HISS": -4.4, "HSE06, relaxed": -2.9}, "range_in_decades": 2.3, "H's_rate_over_D's": 1.1}, "250 °C": {"prefactor_THz": 8.8, "log10_of_the_rate_per_second": {"r²SCAN": 2.3, "HSE06": 1.6, "DD-PBE0": 1.4, "HISS": 0.6, "HSE06, relaxed": 1.7}, "range_in_decades": 1.6, "H's_rate_over_D's": 1.1}, "400 °C": {"prefactor_THz": 9.3, "log10_of_the_rate_per_second": {"r²SCAN": 4.7, "HSE06": 4.2, "DD-PBE0": 4.0, "HISS": 3.4, "HSE06, relaxed": 4.2}, "range_in_decades": 1.3, "H's_rate_over_D's": 1.1}}}, {"hop": "from H on metal to a hydroxyl", "saddles_on_the_way": 1, "H_moves_Å": [1.12], "film's_change": {"furthest_move": "O by 0.78 Å", "move_over_0.5_Å": "2 O", "bonds_broken": "2 Sn–O and 3 Zn–O", "bonds_made": "2 Zn–O"}, "saddle": {"its_unstable_mode_moves_most": "H", "hydrogen": [{"nearest_O_Å": 1.34, "next_O_Å": 2.49, "between_those_O_Å": 2.8, "nearest_O's_metals": "Zn at 2.06 Å (4 O), Sn at 2.07 Å (5 O), Zn at 2.46 Å (4 O), Sn at 2.54 Å (6 O)", "its_metals": "Sn at 1.88 Å (5 O)", "Bader_charge_e": 0.08}], "atoms_within_3.5_Å_of_the_moving_H_xyz": "H 0.00 0.00 0.00; O -0.53 -0.65 -1.05; Sn -0.04 1.49 1.14; Zn 1.29 -1.55 -1.37; O -2.31 0.41 0.84; Zn -0.72 1.59 -2.05; Sn -2.38 -1.28 -0.37; O -0.19 2.65 -0.64; O 2.16 1.90 1.28; O 2.77 -0.29 -1.65; O 0.50 0.98 3.19; Zn 2.83 1.51 -1.09; O -0.03 0.45 -3.46", "imaginary_wavenumber_cm⁻¹": 1144}, "end": {"hydrogen_is": "a hydroxyl", "hydrogen": [{"nearest_O_Å": 1.0, "next_O_Å": 2.45, "between_those_O_Å": 2.8, "nearest_O's_metals": "Zn at 2.02 Å (4 O), Sn at 2.09 Å (5 O)", "Bader_charge_e": 0.5}], "trapped_electrons": {"of_the_highest_filled_level": "Sn with 4 O has 21% (and gains 0.95 e)"}}, "end_over_the_start_eV": {"r²SCAN": 0.81, "HSE06": 0.78, "DD-PBE0": 0.83, "HISS": 0.96}, "barrier_eV": {"r²SCAN": 1.18, "HSE06": 1.23, "DD-PBE0": 1.29, "HISS": 1.46, "HSE06, relaxed": 1.21}, "barrier's_range_across_methods": {"eV": 0.29, "percent_of_their_mean": 22}, "zero-point_change_eV": -0.08, "rates": {"100 °C": {"prefactor_THz": 4500.0, "log10_of_the_rate_per_second": {"r²SCAN": -0.3, "HSE06": -1.0, "DD-PBE0": -1.8, "HISS": -4.1, "HSE06, relaxed": -0.7}, "range_in_decades": 3.9, "H's_rate_over_D's": 2.7}, "250 °C": {"prefactor_THz": 2000.0, "log10_of_the_rate_per_second": {"r²SCAN": 4.0, "HSE06": 3.4, "DD-PBE0": 2.8, "HISS": 1.2, "HSE06, relaxed": 3.6}, "range_in_decades": 2.8, "H's_rate_over_D's": 1.8}, "400 °C": {"prefactor_THz": 1400.0, "log10_of_the_rate_per_second": {"r²SCAN": 6.3, "HSE06": 5.9, "DD-PBE0": 5.5, "HISS": 4.2, "HSE06, relaxed": 6.1}, "range_in_decades": 2.1, "H's_rate_over_D's": 1.6}}, "notes": ["At the end, relaxing in HSE06 led to another structure, with a move of 0.7 Å, so that has no value.", "Its prefactor is unusually large, as the modes are much softer at the saddle. The harmonic rate may be too high."]}]}], "note_on_the_runs": "A run of rough relaxations has up to four, with the time of all and the steps of the longest.", "run_times": ["rough r²SCAN relaxations of a search, in our DFT code, 9 runs (165 atoms): 679 to 1,273 s each on 4 vCPUs (AMD EPYC, AMD EPYC 9755, Intel Xeon).", "rough r²SCAN bands, with their saddles and descents, in our DFT code, 35 runs (165 atoms): 307 to 5,748 s each on 4 vCPUs (AMD EPYC, AMD EPYC 9755, Intel Xeon).", "r²SCAN saddle search and single point, in our DFT code, 3 runs (165 atoms): 427 to 441 s each on 8 vCPUs (Intel Xeon).", "single points in HSE06, DD-PBE0, HISS, with the search for lower states, in our DFT code, 6 runs (165 atoms): 37 to 49 s each on one H100.", "HSE06 saddle search and single point, in our DFT code, 3 runs (165 atoms): 28 to 38 s each on one H100.", "r²SCAN relaxation and single point, in our DFT code, 3 runs (165 atoms): 172 to 415 s each on 8 vCPUs (AMD EPYC, Intel Xeon).", "HSE06 relaxation and single point, in our DFT code, 3 runs (165 atoms): 22 to 34 s each on one H100.", "the whole cell's rough r²SCAN force constants, by finite differences, in our DFT code, 4 runs (165 atoms): 179 to 216 s each on one H100."]}